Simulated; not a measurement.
{"formula": "Y6RhTe5", "space_group": "C2/m", "property": "Bader charges", "method": {"name": "r²SCAN+rVV10, with Bader's analysis of the density", "program": "our DFT code", "known_error": "In our tests on over 100 crystals, our DFT code's and VASP's mean charges of an element differed by 0.01 e in the median, and by about 0.3 e at most, in perchlorates, where our DFT code's match a calculation with all the electrons."}, "notes": ["A Bader charge is not an oxidation state: in a salt it's usually smaller, and in an alloy it also counts how the atoms share the space.", "Our own script averages the atoms' charges, and gives any maximum of the density on a bond between two like atoms of a non-metal or metalloid to those atoms.", "Electrons between the atoms, as in an electride, count as an atom's unless the density has a maximum there.", "The values leave out spin–orbit coupling."], "caution": "The crystal's structure or ground state is in some doubt; see the notes after the results.", "values": {"mean_charges_e": {"Y": 1.68, "Rh": -2.88, "Te": -1.44}, "mean_basin_volumes_Å3": {"Y": 17.0, "Rh": 37.4, "Te": 41.5}}, "structure": {"cell": {"a": 7.548, "b": 13.016, "c": 7.493, "beta": 109.51}, "sites": [["Y", "4i", 0.2176, 0, 0.7668], ["Y", "8j", 0.2198, 0.1479, 0.2215], ["Rh", "2a", 0, 0, 0], ["Te", "2d", 0, 0.5, 0.5], ["Te", "4g", 0, 0.336, 0], ["Te", "4h", 0, 0.1805, 0.5]], "relaxed_in": "r²SCAN+rVV10", "starting_structure": "a guess, made by putting other elements into another crystal's structure, and relaxing or resizing it with learned potentials"}, "ground_state": {"method": "r²SCAN+rVV10", "program": "our DFT code", "energy_above_hull_meV_per_atom": 0, "magnetic_order": "ferromagnetic", "kind_of_order_is_decided_in_this_method": false}, "notes_on_the_results": {"notes": ["The remaining notes are on the crystal's structure and ground state.", "The magnetic order is undecided, since the lowest states are too close to rank with confidence. DFT often gives a metal weak moments that the real one lacks, so this one's may not be real."]}, "run_times": {"this_property": ["Our DFT code, r²SCAN+rVV10 single point with Bader charges (12 atoms, 294 k-points, spin-polarised): 69 s on 16 vCPUs (AMD EPYC)."]}}